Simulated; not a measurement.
{"series": "Diffusion of As along grain boundaries of Cu (fcc)", "what_changes": "the boundary", "about": "These values are gathered from the members' own records, and the series may have further members that aren't given here. A pair of members is compared in the methods that have both. The methods disagree on it if two put it in opposite orders, each by more than any stated margin, and it's otherwise too close to tell if one is within that margin. Signs are counted likewise. A percentage is null where the mean size is within the margin. Agreement between methods doesn't show that they're right.", "quantities": [{"quantity": "activation energy in the easiest direction, in eV", "methods_and_checks": ["r²SCAN forms and saddles in the DFT code, from a learned potential's search, with the other methods as single points on those structures, scaled to their own lattices. They're at 0 K, with one defect in a small periodic cell. Each activation energy counts from the lowest state in its own cell, so a boundary that binds the mover can have a higher one than the crystal and still carry more. H, B, C, N and O were made to travel only as interstitials. This sort missed its lab check, of activation energies in metals. Differences between guests in one metal were off by 0.41 eV, or 148% of their measured size. Differences between metals' self-diffusion were off by 0.50 eV, or 54% of their measured size. Most guests' measurements are of the triple product, which includes segregation, and were compared with the route's top over the guest in the perfect crystal. The median of three of our higher-energy boundaries stood for a polycrystal. Each was taken in its easiest direction, though a real polycrystal needs the harder ones too."], "members": [{"member": "Σ3 (111)[1-10] symmetric tilt boundary", "r²SCAN": 1.64, "PBEsol": 1.78, "RPBE": 1.42}, {"member": "Σ11 (113)[1-10] symmetric tilt boundary", "r²SCAN": 1.22, "PBEsol": 1.32, "RPBE": 1.05}, {"member": "Σ9 (221)[1-10] symmetric tilt boundary", "r²SCAN": 0.89, "PBEsol": 0.99, "RPBE": 0.75}, {"member": "Σ5 (310)[001] symmetric tilt boundary", "r²SCAN": 0.91, "PBEsol": 0.86, "RPBE": 0.75}, {"member": "Σ5 (210)[001] symmetric tilt boundary", "r²SCAN": 0.97, "PBEsol": 0.94, "RPBE": 0.82}], "agreement": {"margin": 0.05, "all methods": {"on_each_member's_sign": {"agree": 5, "disagree": 0}, "on_each_pair's_order": {"agree": 8, "disagree": 0, "too_close_to_tell": 2}}, "PBEsol against r²SCAN": {"on_each_member's_sign": {"agree": 5, "disagree": 0}, "on_each_pair's_order": {"agree": 8, "disagree": 0, "too_close_to_tell": 2}, "mean_difference": 0.052, "mean_absolute_difference_as_percent_of_the_mean_size": 7.5, "mean_absolute_difference_in_changes_between_members_as_percent_of_their_mean_size": 28.2}, "RPBE against r²SCAN": {"on_each_member's_sign": {"agree": 5, "disagree": 0}, "on_each_pair's_order": {"agree": 9, "disagree": 0, "too_close_to_tell": 1}, "mean_difference": -0.168, "mean_absolute_difference_as_percent_of_the_mean_size": 14.9, "mean_absolute_difference_in_changes_between_members_as_percent_of_their_mean_size": 9.9}}}, {"quantity": "segregation energy of the lowest state, in eV (negative where it's bound)", "methods_and_checks": ["r²SCAN forms and saddles in the DFT code, from a learned potential's search, with the other methods as single points on those structures, scaled to their own lattices. They're at 0 K, with one defect in a small periodic cell. Each activation energy counts from the lowest state in its own cell, so a boundary that binds the mover can have a higher one than the crystal and still carry more. H, B, C, N and O were made to travel only as interstitials. This sort missed its lab check, of activation energies in metals. Differences between guests in one metal were off by 0.41 eV, or 148% of their measured size. Differences between metals' self-diffusion were off by 0.50 eV, or 54% of their measured size. Most guests' measurements are of the triple product, which includes segregation, and were compared with the route's top over the guest in the perfect crystal. The median of three of our higher-energy boundaries stood for a polycrystal. Each was taken in its easiest direction, though a real polycrystal needs the harder ones too."], "members": [{"member": "Σ3 (111)[1-10] symmetric tilt boundary", "RPBE": -0.01}, {"member": "Σ11 (113)[1-10] symmetric tilt boundary", "r²SCAN": -0.24, "PBEsol": -0.24, "RPBE": -0.19}, {"member": "Σ9 (221)[1-10] symmetric tilt boundary", "r²SCAN": -0.46, "PBEsol": -0.41, "RPBE": -0.34}, {"member": "Σ5 (310)[001] symmetric tilt boundary", "r²SCAN": -0.65, "PBEsol": -0.6, "RPBE": -0.52}, {"member": "Σ5 (210)[001] symmetric tilt boundary", "r²SCAN": -0.7, "PBEsol": -0.65, "RPBE": -0.57}]}, {"quantity": "activation energy in the easiest direction less the perfect crystal's, in eV", "methods_and_checks": ["r²SCAN forms and saddles in the DFT code, from a learned potential's search, with the other methods as single points on those structures, scaled to their own lattices. They're at 0 K, with one defect in a small periodic cell. Each activation energy counts from the lowest state in its own cell, so a boundary that binds the mover can have a higher one than the crystal and still carry more. H, B, C, N and O were made to travel only as interstitials. This sort missed its lab check, of activation energies in metals. Differences between guests in one metal were off by 0.41 eV, or 148% of their measured size. Differences between metals' self-diffusion were off by 0.50 eV, or 54% of their measured size. Most guests' measurements are of the triple product, which includes segregation, and were compared with the route's top over the guest in the perfect crystal. The median of three of our higher-energy boundaries stood for a polycrystal. Each was taken in its easiest direction, though a real polycrystal needs the harder ones too."], "members": [{"member": "Σ3 (111)[1-10] symmetric tilt boundary", "r²SCAN": 0.0, "PBEsol": 0.0, "RPBE": -0.01}, {"member": "Σ11 (113)[1-10] symmetric tilt boundary", "r²SCAN": -0.42, "PBEsol": -0.46, "RPBE": -0.38}, {"member": "Σ9 (221)[1-10] symmetric tilt boundary", "r²SCAN": -0.75, "PBEsol": -0.78, "RPBE": -0.68}, {"member": "Σ5 (310)[001] symmetric tilt boundary", "r²SCAN": -0.73, "PBEsol": -0.91, "RPBE": -0.68}, {"member": "Σ5 (210)[001] symmetric tilt boundary", "r²SCAN": -0.67, "PBEsol": -0.84, "RPBE": -0.61}], "agreement": {"margin": 0.05, "all methods": {"on_each_member's_sign": {"agree": 4, "disagree": 0, "too_close_to_tell": 1}, "on_each_pair's_order": {"agree": 8, "disagree": 1, "too_close_to_tell": 1}}, "PBEsol against r²SCAN": {"on_each_member's_sign": {"agree": 4, "disagree": 0, "too_close_to_tell": 1}, "on_each_pair's_order": {"agree": 8, "disagree": 1, "too_close_to_tell": 1}, "mean_difference": -0.084, "mean_absolute_difference_as_percent_of_the_mean_size": 16.3, "mean_absolute_difference_in_changes_between_members_as_percent_of_their_mean_size": 27.6}, "RPBE against r²SCAN": {"on_each_member's_sign": {"agree": 4, "disagree": 0, "too_close_to_tell": 1}, "on_each_pair's_order": {"agree": 9, "disagree": 0, "too_close_to_tell": 1}, "mean_difference": 0.042, "mean_absolute_difference_as_percent_of_the_mean_size": 8.9, "mean_absolute_difference_in_changes_between_members_as_percent_of_their_mean_size": 9.9}}}, {"quantity": "activation energy of that mover's dilute flux in the easiest direction less the perfect crystal's, in eV (with the segregation energy counted)", "methods_and_checks": ["r²SCAN forms and saddles in the DFT code, from a learned potential's search, with the other methods as single points on those structures, scaled to their own lattices. They're at 0 K, with one defect in a small periodic cell. Each activation energy counts from the lowest state in its own cell, so a boundary that binds the mover can have a higher one than the crystal and still carry more. H, B, C, N and O were made to travel only as interstitials. This sort missed its lab check, of activation energies in metals. Differences between guests in one metal were off by 0.41 eV, or 148% of their measured size. Differences between metals' self-diffusion were off by 0.50 eV, or 54% of their measured size. Most guests' measurements are of the triple product, which includes segregation, and were compared with the route's top over the guest in the perfect crystal. The median of three of our higher-energy boundaries stood for a polycrystal. Each was taken in its easiest direction, though a real polycrystal needs the harder ones too."], "members": [{"member": "Σ3 (111)[1-10] symmetric tilt boundary"}, {"member": "Σ11 (113)[1-10] symmetric tilt boundary", "r²SCAN": -0.66, "PBEsol": -0.7, "RPBE": -0.57}, {"member": "Σ9 (221)[1-10] symmetric tilt boundary", "r²SCAN": -1.2, "PBEsol": -1.19, "RPBE": -1.02}, {"member": "Σ5 (310)[001] symmetric tilt boundary", "r²SCAN": -1.39, "PBEsol": -1.51, "RPBE": -1.2}, {"member": "Σ5 (210)[001] symmetric tilt boundary", "r²SCAN": -1.37, "PBEsol": -1.48, "RPBE": -1.18}]}]}